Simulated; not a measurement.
{"title": "S dissolved in Ti₅Si₃, between its sites and at its vacancies", "series": ["Light impurities in Ti₅Si₃, at Si vacancies", "Light impurities in Ti₅Si₃, at Ti vacancies", "Light impurities in Ti₅Si₃, between the sites", "S in silicides, at vacancies", "S in silicides, between the sites"], "method": "Plane-wave PAW DFT in VASP 6.6.1, in a neutral periodic cell of the ideal crystal, of fixed size, with no spin–orbit coupling. The supercells have no spin, though PBEsol tested the guest's main structures for a moment. The learned potentials PET-OMat-S 1.0 and PET-MAD-S 1.6 proposed structures and shaped the optimiser's steps, and give none of the values. r²SCAN relaxed them with quicker settings: a coarse 2×2×2 k-mesh, a smearing of 0.2 eV, a cutoff of 400 eV, and softer PAW datasets, some with fewer semicore shells. Those also gave the guest's force constants, by central differences with the host held still. Its final energies are single points at 500 eV, with the recommended or harder datasets, on a 5×5×4 mesh in the coarse mesh's density (Harris's energy), extrapolated from a smearing of 0.1 eV to none. For those each structure was given any symmetry that it had within 0.1 Å, and stretched to those datasets' lattice, which was relaxed at 800 eV. r²SCAN+rVV10, PBEsol and RPBE gave single points at those structures on the coarse mesh, stretched to each one's own lattice (for r²SCAN+rVV10 only to first order, by the pressure), and take r²SCAN's correction for the mesh and its force constants. Each relaxed its own gases and elements.", "search": "Each potential relaxed the guest from starts all over the crystal and within 2.8 Å of each vacancy, and shook the lowest forms. Forms with a neighbour of another element in the vacancy, and the guest at that neighbour's site, were also sought. r²SCAN screened the unlike low ones by single points, and relaxed the likeliest. A lower form can be missed, and the guest meets no other defect or guest. Twenty random cases were searched again, harder and from another seed but with the same potentials. They gave no lower interstitial, and one trap that was 0.04 eV lower. ", "definitions": "A solution energy is that of putting one guest atom in the crystal, in the lowest form found, and is positive where that costs energy. It's static unless it has the zero-point energies, of the guest and the gas alone. At a vacancy the guest may take the empty site or lie beside it, and the removed atom joins its own pure element (diamond-cubic Si; hexagonal close-packed Ti), so those energies are lower in a crystal that is poor in that element, and the sites are not for one equilibrium. A binding energy is that gained when an interstitial guest meets a vacancy that is already there. A solubility is the guests per host atom in equilibrium with 1 bar of each named gas, for an ideal gas and guests that don't meet. Above about −2 it only says how far the guest's activity must fall for the solution to be dilute, and any compound that the guest forms with the host would cap it. Values at a temperature count the guest's own harmonic vibrations and its equivalent places, but not the host's vibrations, expansion, melting or changes of phase, which can be worth a decade or two. A relaxation volume is the defect's swelling of the crystal at a fixed shape: the rise in the cell's pressure times its volume, over the bulk modulus for an even scaling of the perfect crystal. A free crystal's can differ much where the crystal is anisotropic or its atoms shift under pressure, and a small one even in sign. The strain energy is roughly what the even swelling would release, and hasn't been taken off.", "known_errors": "We found no sound measurement for this sort of guest and host, so these values are unchecked. In tests, a still finer mesh moved solution and binding energies by up to 0.07 eV (6%) in eight cases, harder datasets at 600 eV by up to 0.04 eV (1%) in six, and a self-consistent density moved five solution energies by up to 0.03 eV (1%). Seventeen metals' vacancies were within 3% of a second program's. The fine mesh's own correction can be 0.6 eV (20 to 60%), so the other methods, which borrow it, aren't wholly independent. The cell's size wasn't tested. Relaxation volumes come from the coarse mesh, and were up to 12% off for five interstitials, and probably about 20% for copper's vacancy, though one doubtful test gave 50%.", "host": {"name": "Ti₅Si₃", "structure": "Mn₅Si₃ type", "space_group": "P6_3/mcm (193)", "r²SCAN lattice constants, Å": [7.452, 7.452, 5.116], "r²SCAN bulk modulus, under a uniform stretch with no relaxation, GPa": 154, "supercell": "144 sites, about 13 Å or more from their images", "formation energy, eV per atom": {"r²SCAN": -0.81, "r²SCAN+rVV10": -0.82, "PBEsol": -0.83, "RPBE": -0.75}, "r²SCAN mean Bader charges, e": {"Ti": 1.12, "Si": -1.87}}, "forms": {"as an interstitial": {"solution energy, eV": {"from S₂ gas": {"static": {"r²SCAN": -3.74, "r²SCAN+rVV10": -3.97, "PBEsol": -4.12, "RPBE": -3.15}, "with zero-point energies": {"r²SCAN": -3.7, "r²SCAN+rVV10": -3.93, "PBEsol": -4.07, "RPBE": -3.1}}, "from H₂S, leaving H₂": {"static": {"r²SCAN": -2.92, "r²SCAN+rVV10": -3.16, "PBEsol": -3.15, "RPBE": -2.37}, "with zero-point energies": {"r²SCAN": -2.99, "r²SCAN+rVV10": -3.23, "PBEsol": -3.22, "RPBE": -2.44}}}, "agreement": "r²SCAN, r²SCAN+rVV10, PBEsol and RPBE put the static solution energy from S₂ gas from -4.12 to -3.15 eV, a spread of 26% of r²SCAN's value.", "log₁₀ of the solubility in this form": {"under S₂": {"100 °C": {"r²SCAN": 44.0, "r²SCAN+rVV10": 47.2, "PBEsol": 49.1, "RPBE": 36.0}, "400 °C": {"r²SCAN": 21.7, "r²SCAN+rVV10": 23.5, "PBEsol": 24.6, "RPBE": 17.3}, "800 °C": {"r²SCAN": 11.5, "r²SCAN+rVV10": 12.6, "PBEsol": 13.2, "RPBE": 8.7}}, "under H₂S and H₂": {"100 °C": {"r²SCAN": 36.1, "r²SCAN+rVV10": 39.3, "PBEsol": 39.2, "RPBE": 28.7}, "400 °C": {"r²SCAN": 18.4, "r²SCAN+rVV10": 20.2, "PBEsol": 20.1, "RPBE": 14.2}, "800 °C": {"r²SCAN": 10.3, "r²SCAN+rVV10": 11.4, "PBEsol": 11.4, "RPBE": 7.7}}}, "r²SCAN's lowest form": {"form": "The guest lies 2.26 Å from the nearest site, which is one of Ti.", "guest's nearest atoms' distances, Å": {"Ti": [2.36, 2.36, 2.36, 2.36, 2.36, 2.36]}, "guest's Bader charge, e": -1.52, "guest's Bader volume, Å³": 18.1, "quanta of the guest's vibrations, meV": [44, 45, 45], "relaxation volume, Å³": 9.4, "strain energy of the fixed cell, eV": 0.02, "atoms around the guest (x y z from it, Å)": "Ti 0.97 1.68 -1.35; Ti -1.94 0.00 -1.35; Ti 0.97 -1.68 -1.35; Ti -0.97 1.68 1.35; Ti 1.94 0.00 1.35; Ti -0.97 -1.68 1.35; Si -1.49 2.58 -1.32; Si 2.97 0.00 -1.32; Si -1.49 -2.58 -1.32; Si 1.49 2.58 1.32; Si -2.97 0.00 1.32; Si 1.49 -2.58 1.32"}}, "at the Si vacancy": {"lone vacancy's formation energy, eV": {"r²SCAN": 4.09, "r²SCAN+rVV10": 4.19, "PBEsol": 4.18, "RPBE": 3.74}, "solution energy, with the making of the vacancy, eV": {"from S₂ gas": {"static": {"r²SCAN": -1.45, "r²SCAN+rVV10": -1.64, "PBEsol": -1.67, "RPBE": -0.92}, "with zero-point energies": {"r²SCAN": -1.42, "r²SCAN+rVV10": -1.61, "PBEsol": -1.64, "RPBE": -0.89}}, "from H₂S, leaving H₂": {"static": {"r²SCAN": -0.63, "r²SCAN+rVV10": -0.82, "PBEsol": -0.7, "RPBE": -0.15}, "with zero-point energies": {"r²SCAN": -0.72, "r²SCAN+rVV10": -0.91, "PBEsol": -0.79, "RPBE": -0.23}}}, "binding energy, eV": {"static": {"r²SCAN": 1.8, "r²SCAN+rVV10": 1.85, "PBEsol": 1.73, "RPBE": 1.52}, "with zero-point energies": {"r²SCAN": 1.81, "r²SCAN+rVV10": 1.87, "PBEsol": 1.74, "RPBE": 1.53}}, "agreement": "r²SCAN, r²SCAN+rVV10, PBEsol and RPBE put the static binding energy from 1.52 to 1.85 eV, a spread of 18% of r²SCAN's value.", "log₁₀ of the vacancies per host atom that would trap half of the guests": {"100 °C": {"r²SCAN": -25.6, "r²SCAN+rVV10": -26.4, "PBEsol": -24.7, "RPBE": -21.8}, "400 °C": {"r²SCAN": -14.8, "r²SCAN+rVV10": -15.2, "PBEsol": -14.2, "RPBE": -12.7}, "800 °C": {"r²SCAN": -9.7, "r²SCAN+rVV10": -10.0, "PBEsol": -9.4, "RPBE": -8.4}}, "in r²SCAN": {"form": "The guest is on a site of Si, 0.08 Å from its centre.", "guest's nearest atoms' distances, Å": {"Ti": [2.5, 2.5, 2.61, 2.61, 2.61, 2.61, 2.71, 2.71, 2.71], "Si": [3.16, 3.16]}, "guest's Bader charge, e": -1.66, "guest's Bader volume, Å³": 19.8, "quanta of the guest's vibrations, meV": [27, 34, 39], "relaxation volume, Å³": -3.7, "strain energy of the fixed cell, eV": 0.0, "atoms around the guest (x y z from it, Å)": "Ti 2.36 -0.84 0.00; Ti -0.45 -2.46 0.00; Ti 1.38 1.80 1.27; Ti -2.25 -0.30 1.27; Ti 1.38 1.80 -1.27; Ti -2.25 -0.30 -1.27; Ti -1.36 2.35 0.00; Ti 0.48 -0.82 -2.54; Ti 0.48 -0.82 2.54; Si -0.86 1.49 -2.65; Si -0.86 1.49 2.65"}}, "at the Ti vacancy": {"site": "Ti has 2 kinds of site, and its lowest vacancy found is on the Wyckoff site 4d alone, and on the site 6g with the guest, so the binding energy includes that move.", "lone vacancy's formation energy, eV": {"r²SCAN": 2.88, "r²SCAN+rVV10": 2.95, "PBEsol": 2.99, "RPBE": 2.66}, "solution energy, with the making of the vacancy, eV": {"from S₂ gas": {"static": {"r²SCAN": -0.35, "r²SCAN+rVV10": -0.47, "PBEsol": -0.58, "RPBE": -0.02}, "with zero-point energies": {"r²SCAN": -0.31, "r²SCAN+rVV10": -0.43, "PBEsol": -0.54, "RPBE": 0.02}}, "from H₂S, leaving H₂": {"static": {"r²SCAN": 0.47, "r²SCAN+rVV10": 0.35, "PBEsol": 0.39, "RPBE": 0.76}, "with zero-point energies": {"r²SCAN": 0.4, "r²SCAN+rVV10": 0.27, "PBEsol": 0.32, "RPBE": 0.69}}}, "binding energy, eV": {"static": {"r²SCAN": -0.51, "r²SCAN+rVV10": -0.56, "PBEsol": -0.55, "RPBE": -0.47}, "with zero-point energies": {"r²SCAN": -0.51, "r²SCAN+rVV10": -0.55, "PBEsol": -0.55, "RPBE": -0.46}}, "agreement": "r²SCAN, r²SCAN+rVV10, PBEsol and RPBE put the static binding energy from -0.56 to -0.47 eV, a spread of 18% of r²SCAN's value.", "note": "The guest is hardly bound, or repelled, at the places tried near that vacancy, and one further off may bind it more.", "in r²SCAN": {"form": "The guest lies 2.14 Å from the nearest site, which is one of Ti. Site with no atom of its own within 0.7 Å: Ti (2.1 Å from the guest).", "guest's nearest atoms' distances, Å": {"Ti": [2.35, 2.35, 2.35, 2.35, 2.42]}, "guest's Bader charge, e": -1.36, "guest's Bader volume, Å³": 19.9, "quanta of the guest's vibrations, meV": [31, 46, 47], "relaxation volume, Å³": 7.5, "strain energy of the fixed cell, eV": 0.01, "atoms around the guest (x y z from it, Å)": "Ti -1.97 0.09 1.27; Ti 0.91 1.76 1.27; Ti -0.99 -1.58 -1.43; Ti 1.86 0.07 -1.43; Ti -0.99 1.72 -1.38; Si -1.48 -2.48 1.23; Si 2.89 0.04 1.23; Si 1.45 -2.51 -1.53; Si -3.01 0.08 -1.39; Si 1.44 2.65 -1.39; Si -1.54 2.67 1.24"}}}, "run_times": ["a perfect crystal, relaxed in r²SCAN in VASP, 4 runs (2 to 16 atoms): 74 to 978 s each on 32 vCPUs (AMD EPYC, Intel Xeon).", "a perfect crystal, relaxed in PBEsol in VASP, 3 runs (2 to 16 atoms): 35 to 605 s each on 32 vCPUs (AMD EPYC).", "a perfect crystal, relaxed in RPBE in VASP, 3 runs (2 to 16 atoms): 33 to 702 s each on 32 vCPUs (AMD EPYC, Intel Xeon).", "a perfect crystal, relaxed in r²SCAN+rVV10 in VASP, 3 runs (2 to 16 atoms): 77 to 1,237 s each on 32 vCPUs (AMD EPYC).", "a reference gas, relaxed in r²SCAN in VASP, with its vibrations, 3 runs (2 to 3 atoms): 197 to 384 s each on 16 vCPUs (AMD EPYC).", "a reference gas, relaxed in PBEsol in VASP, with its vibrations, 3 runs (2 to 3 atoms): 159 to 232 s each on 16 vCPUs (AMD EPYC).", "a reference gas, relaxed in RPBE in VASP, with its vibrations, 3 runs (2 to 3 atoms): 90 to 222 s each on 16 vCPUs (AMD EPYC, Intel Xeon).", "a reference gas, relaxed in r²SCAN+rVV10 in VASP, with its vibrations, 3 runs (2 to 3 atoms): 550 to 1,131 s each on 16 vCPUs (AMD EPYC, Intel Xeon).", "single points in r²SCAN and r²SCAN+rVV10 in VASP, with Bader charges by critic2, and r²SCAN's levels on the fine mesh, 9 runs (143 to 145 atoms): 4,745 to 21,658 s each on 32 vCPUs (AMD EPYC, Intel Xeon).", "a PBEsol single point in VASP, on the coarse mesh, 9 runs (143 to 145 atoms): 1,165 to 2,103 s each on 16 vCPUs (AMD EPYC, Intel Xeon).", "a RPBE single point in VASP, on the coarse mesh, 9 runs (143 to 145 atoms): 1,493 to 2,988 s each on 16 vCPUs (AMD EPYC, Intel Xeon).", "a search for forms and paths with the learned potential PET-OMat-S 1.0, which only proposes structures (145 atoms): 946 s on 8 vCPUs (AMD EPYC).", "a search for forms and paths with the learned potential PET-MAD-S 1.6, which only proposes structures (145 atoms): 1,230 s on 8 vCPUs (Intel Xeon).", "the choice of the next runs, with any further paths from the learned potential PET-OMat-S 1.0, 4 runs: 2 to 5 s each on 4 vCPUs (AMD EPYC).", "a r²SCAN single point in VASP, to screen a proposed structure, 32 runs (143 to 145 atoms): 1,071 to 2,690 s each on 16 vCPUs (AMD EPYC, Intel Xeon).", "a r²SCAN relaxation in VASP, with the guest's force constants, 3 runs (144 to 145 atoms): 3,096 to 3,583 s each on 32 vCPUs (Intel Xeon).", "a r²SCAN search for a saddle in VASP, with the guest's force constants and a descent to its ends, 3 runs (145 atoms): 10,052 to 19,422 s each on 32 vCPUs (AMD EPYC).", "PBEsol single points in VASP, with and without spin, 4 runs (144 to 145 atoms): 2,328 to 4,215 s each on 16 vCPUs (AMD EPYC, Intel Xeon).", "a search for single sites' forms with the learned potential PET-MAD-S 1.6, which only proposes structures, 2 runs (143 atoms): 590 to 651 s each on 4 vCPUs (AMD EPYC).", "a search for single sites' forms with the learned potential PET-OMat-S 1.0, which only proposes structures, 2 runs (143 atoms): 392 to 451 s each on 4 vCPUs (AMD EPYC).", "a r²SCAN relaxation in VASP, 2 runs (143 atoms): 2,136 to 2,304 s each on 32 vCPUs (AMD EPYC).", "a search for the guest's forms at a vacancy with the learned potential PET-OMat-S 1.0, which only proposes structures, 4 runs (144 atoms): 143 to 481 s each on 8 vCPUs (AMD EPYC).", "a search for the guest's forms at a vacancy with the learned potential PET-MAD-S 1.6, which only proposes structures, 2 runs (144 atoms): 177 to 310 s each on 8 vCPUs (Intel Xeon)."]}